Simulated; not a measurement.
{"title": "Diffusion of Os through NbB₂, as an interstitial", "series": ["Guests in NbB₂, between the sites", "Os in conducting borides, oxides and phosphides, between the sites"], "method": "Plane-wave PAW DFT in our DFT code, in a neutral periodic cell of the ideal crystal, of fixed size, at 0 K, with no zero-point energy or spin–orbit coupling. The learned potentials PET-MAD-S 1.6 and PET-OMat-S 1.0 proposed starting structures, and give none of the values. r²SCAN relaxed them with quicker settings: a 2×2×2 k-mesh, a smearing of 0.2 eV, coarser grids, larger cores for a host's late metals, and plane waves that fade out around 390 eV. r²SCAN's energies are single points at those structures, on a 6×6×5 mesh (interpolated from a coarser one) with that cutoff at 570 eV and a search for lower electronic and magnetic states, and are extrapolated from a smearing of 0.1 eV to none. PBEsol, RPBE and optB86b-vdW gave single points on the coarse mesh, with spin only where r²SCAN has moments and with those structures stretched to each one's own lattice, and take r²SCAN's correction for the mesh.", "search": "As the barrier was high, each potential led a search of its own. In the one that is kept, the potential found 22 forms and tried 102 paths between them. Over both, r²SCAN made 64 relaxations, screened the saddles that could matter by single points, and made 70 climbing-image elastic bands, from bent starts. No saddle's vibrations were calculated. The search lets the guest push out a host atom that stays near, but adds no other defect to the ideal crystal. This is diffusion through the perfect lattice, while in a real film grain boundaries are often much faster.", "definitions": "The migration barrier is the highest saddle of the lowest path found on which the guest can travel without end, over the defect's lowest form. The highest saddle over the guest's own element is the solution energy plus the barrier. The guest comes from hexagonal close-packed Os. A relaxation volume is by how much the defect would swell the crystal at a fixed shape (which the bulk modulus also assumes), and directions are on the conventional cell's three axes.", "known_errors": "Interstitials' barriers in compounds haven't been checked against measurements. In tests, a final mesh 1.6 times as dense moved 9 barriers by 0.01 eV on average (0.4% of their size, and 0.03 eV at most), and 21 vacancies' formation energies by 0.03 eV on average (1.4% of their size, and 0.13 eV at most). Cells of twice the size moved 14 barriers by 0.09 eV on average (3.0% of their size, and 0.39 eV at most), and 12 vacancies' formation energies by 0.07 eV on average (2.3% of their size, and 0.29 eV at most). VASP in our DFT code's place moved 7 barriers by 0.01 eV on average (0.3% of their size, and 0.02 eV at most), and 4 vacancies' formation energies by 0.01 eV on average (0.3% of their size, and 0.02 eV at most). The search can miss a lower path or form. Of 53 routes that a test searched again, twice as hard and with other potentials, 4 ended with a saddle or a resting form over 0.1 eV lower, and 2 with one that much higher, by up to 23% of the barrier. ", "host": {"name": "NbB₂", "structure": "AlB₂ type", "space_group": "P6/mmm (191)", "r²SCAN lattice constants, Å": [3.102, 3.102, 3.324], "r²SCAN bulk modulus, GPa": 297, "supercell": "192 sites, at least 12.41 Å from their images", "formation energy, eV per atom": {"r²SCAN": -0.75, "PBEsol": -0.79, "RPBE": -0.71, "optB86b-vdW": -0.74}, "r²SCAN mean Bader charges, e": {"Nb": 1.42, "B": -0.71}}, "values": {"migration barrier, eV": {"r²SCAN": 3.91, "PBEsol": 3.74, "RPBE": 3.77, "optB86b-vdW": 3.71}, "solution energy, eV": {"r²SCAN": 7.36, "PBEsol": 7.76, "RPBE": 7.2, "optB86b-vdW": 7.42}, "highest saddle over the guest's own element, eV": {"r²SCAN": 11.28, "PBEsol": 11.5, "RPBE": 10.97, "optB86b-vdW": 11.13}, "directions": "That barrier is for travel within the (0 0 1) plane or any equivalent.", "migration barrier in all three dimensions (an upper bound), eV": {"r²SCAN": 4.3, "PBEsol": 4.1, "RPBE": 4.11, "optB86b-vdW": 4.06}, "with the guest never resting on a host atom's site": {"lowest such form over the lowest of all, eV": {"r²SCAN": 3.28, "PBEsol": 3.27, "RPBE": 3.12, "optB86b-vdW": 3.22}, "migration barrier from that form, eV": {"r²SCAN": 0.63, "PBEsol": 0.47, "RPBE": 0.65, "optB86b-vdW": 0.5}}, "agreement": "r²SCAN, PBEsol, RPBE and optB86b-vdW put the migration barrier from 3.71 to 3.91 eV, a spread of 5% of r²SCAN's value."}, "rates": {"about": "Each is log₁₀ of a rate in s⁻¹, as ν exp(−E/kT) with that functional's energy. ν is 1.9 THz, the frequency in a sine-shaped well of the limiting hop's r²SCAN height, length and mass. That leaves out the entropy and the number of equivalent hops, which can add two or more decades, and an error of 0.1 eV is 0.75 decades at 400 °C.", "one interstitial's passages over the highest saddle": {"100 °C": {"r²SCAN": -40.6, "PBEsol": -38.2, "RPBE": -38.6, "optB86b-vdW": -37.9}, "400 °C": {"r²SCAN": -17.0, "PBEsol": -15.7, "RPBE": -15.9, "optB86b-vdW": -15.5}, "800 °C": {"r²SCAN": -6.1, "PBEsol": -5.3, "RPBE": -5.4, "optB86b-vdW": -5.2}}}, "the lowest form, in r²SCAN": {"form": "The guest is on a site of B, 0.05 Å from its centre. Empty or shared site: B (1.7 Å from the guest). An atom of B (2.0 Å from the guest) lies off the sites, 1.55 Å from an atom of B. An atom of B (2.0 Å from the guest) lies off the sites, 1.55 Å from an atom of B.", "guest's nearest atoms' distances, Å": {"B": [1.99, 1.99, 2.04, 2.04]}, "guest's moment, μB": 0.0, "relaxation volume, Å³": 25.5, "atoms around the guest (x y z from it, Å)": "B -1.69 1.05 0.00; B 1.69 1.05 0.00; B 0.00 -1.89 0.78; B 0.00 -1.89 -0.78; Nb 0.00 1.92 -1.82; Nb 0.00 1.92 1.82; Nb -1.65 -0.86 -1.89; Nb -1.65 -0.86 1.89; Nb 1.65 -0.86 -1.89; Nb 1.65 -0.86 1.89; B -1.45 -2.63 0.00; B 1.45 -2.63 0.00; B -3.12 0.05 0.00; B 3.12 0.05 0.00; B 1.57 2.77 0.00; B -1.57 2.77 0.00; B 0.00 0.05 3.38; B 0.00 0.05 -3.38; B -3.04 -1.73 0.00; B 3.04 -1.73 0.00"}, "the highest saddle, in r²SCAN": {"on a hop in which": "the guest moves 0.99 Å", "guest's nearest atoms' distances, Å": {"B": [2.05, 2.05, 2.21, 2.21, 2.45, 2.45], "Nb": [2.15, 2.38, 2.53]}, "guest's Bader charge, e": -0.62, "guest's Bader volume, Å³": 14.2, "guest's moment, μB": 0.0, "relaxation volume, Å³": 26.7, "atoms around the guest (x y z from it, Å)": "B 0.42 0.54 1.93; B 0.42 0.54 -1.93; Nb -2.07 -0.57 0.00; B 0.39 -1.30 1.75; B 0.39 -1.29 -1.75; Nb 2.33 -0.51 0.00; B -1.19 1.35 1.66; B -1.19 1.35 -1.67; Nb 0.39 2.50 0.00; B 1.95 1.41 1.73; B 1.95 1.41 -1.73; B -1.24 -2.18 1.72; B -1.24 -2.18 -1.73; Nb 0.34 -3.04 0.00; B -2.82 0.51 1.80; B -2.82 0.51 -1.80; B 1.94 -2.19 1.71; B 1.94 -2.19 -1.71"}, "path": {"about": "Energies here are r²SCAN's with the quicker settings, over form A, which is the lowest with the final ones. These hops can be repeated without end, and each round advances the guest by 1.55 Å along [1 1 0] on average.", "forms": {"A": {"energy, eV": 0.0, "form": "The guest is on a site of B, 0.05 Å from its centre. Empty or shared site: B (1.7 Å from the guest). An atom of B (2.0 Å from the guest) lies off the sites, 1.55 Å from an atom of B. An atom of B (2.0 Å from the guest) lies off the sites, 1.55 Å from an atom of B."}, "B": {"energy, eV": 3.72, "form": "The guest lies off the sites, 1.17 Å from the nearest. Empty or shared site: Nb (1.2 Å from the guest). An atom of Nb lies off the sites, 2.12 Å from the guest."}, "C": {"energy, eV": 3.74, "form": "The guest lies off the sites, 1.46 Å from the nearest. Empty or shared site: Nb (1.5 Å from the guest). An atom of Nb (2.2 Å from the guest) lies off the sites, 2.19 Å from an atom of B."}}, "hops": [{"from": "B", "to": "C", "in which": "the guest moves 0.99 Å", "top, eV": 3.86}, {"from": "C", "to": "B", "in which": "the guest moves 0.99 Å", "top, eV": 3.86}]}, "notes_on_the_results": {"doubts": ["In r²SCAN this ideal crystal would gain by forming vacancies at any chemical potentials, so a real one probably differs from it, and nothing is given for an equilibrium."]}, "run_times": ["r²SCAN relaxation of the perfect supercell, in our DFT code (192 atoms): 84 s on 16 vCPUs (AMD EPYC).", "r²SCAN single points at the full cutoff, on the fine mesh with a search for lower electronic states, and on the coarse mesh, in our DFT code, 5 runs (192 to 193 atoms): 38 to 53 s each on one H100.", "single points in PBEsol, RPBE, optB86b-vdW, in our DFT code, 2 runs (192 to 193 atoms): 14 to 29 s each on one H100.", "relaxations of a reference crystal or molecule in each functional, in our DFT code, 8 runs (1 to 36 atoms): 7 to 83 s each on 8 vCPUs (AMD EPYC, AMD EPYC 9755, Intel Xeon 6975P-C).", "a search for forms and paths with the learned potential PET-OMat-S 1.0, which only proposes structures (193 atoms): 2,778 s on 8 vCPUs (AMD EPYC).", "a stretch of the search for the lowest path, which is many r²SCAN relaxations and elastic bands, in our DFT code, 2 runs (193 atoms): 378 to 2,327 s each on one H100.", "a search for forms and paths with the learned potential PET-MAD-S 1.6, which only proposes structures (193 atoms): 10,436 s on 8 vCPUs (AMD EPYC)."]}